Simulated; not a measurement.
{"title": "S dissolved in Al, between its sites and at its vacancies", "series": ["Light impurities in Al, at vacancies", "Light impurities in Al, between the sites", "S in elemental metals, at vacancies", "S in elemental metals, between the sites"], "method": "Plane-wave PAW DFT in VASP 6.6.1, in a neutral periodic cell of the ideal crystal, of fixed size, with no spin–orbit coupling. The supercells have no spin, though PBEsol tested the guest's main structures for a moment. The learned potentials PET-MAD-S 1.6 and PET-OMat-S 1.0 proposed structures and shaped the optimiser's steps, and give none of the values. r²SCAN relaxed them with quicker settings: a coarse 2×2×2 k-mesh, a smearing of 0.2 eV, a cutoff of 400 eV, and softer PAW datasets, some with fewer semicore shells. Those also gave the guest's force constants, by central differences with the host held still. Its final energies are single points at 500 eV, with the recommended or harder datasets, on a 5×5×5 mesh in the coarse mesh's density (Harris's energy), extrapolated from a smearing of 0.1 eV to none. For those each structure was given any symmetry that it had within 0.1 Å, and stretched to those datasets' lattice, which was relaxed at 800 eV. r²SCAN+rVV10, PBEsol and RPBE gave single points at those structures on the coarse mesh, stretched to each one's own lattice (for r²SCAN+rVV10 only to first order, by the pressure), and take r²SCAN's correction for the mesh and its force constants. Each relaxed its own gases and elements.", "search": "Each potential relaxed the guest from starts all over the crystal and within 2.8 Å of each vacancy, and shook the lowest forms. r²SCAN screened the unlike low ones by single points, and relaxed the likeliest. A lower form can be missed, and the guest meets no other defect or guest. Twenty random cases were searched again, harder and from another seed but with the same potentials. They gave no lower interstitial, and one trap that was 0.04 eV lower. ", "definitions": "A solution energy is that of putting one guest atom in the crystal, in the lowest form found, and is positive where that costs energy. It's static unless it has the zero-point energies, of the guest and the gas alone. At a vacancy the guest may take the empty site or lie beside it, and the removed atom joins the host. A binding energy is that gained when an interstitial guest meets a vacancy that is already there. A solubility is the guests per host atom in equilibrium with 1 bar of each named gas, for an ideal gas and guests that don't meet. Above about −2 it only says how far the guest's activity must fall for the solution to be dilute, and any compound that the guest forms with the host would cap it. Values at a temperature count the guest's own harmonic vibrations and its equivalent places, but not the host's vibrations, expansion, melting or changes of phase, which can be worth a decade or two. A relaxation volume is the defect's swelling of the crystal at a fixed shape: the rise in the cell's pressure times its volume, over the bulk modulus for an even scaling of the perfect crystal. A free crystal's can differ much where the crystal is anisotropic or its atoms shift under pressure, and a small one even in sign. The strain energy is roughly what the even swelling would release, and hasn't been taken off.", "known_errors": "We found no sound measurement for this sort of guest and host, so these values are unchecked. In tests, a still finer mesh moved solution and binding energies by up to 0.07 eV (6%) in eight cases, harder datasets at 600 eV by up to 0.04 eV (1%) in six, and a self-consistent density moved five solution energies by up to 0.03 eV (1%). Seventeen metals' vacancies were within 3% of a second program's. The fine mesh's own correction can be 0.6 eV (20 to 60%), so the other methods, which borrow it, aren't wholly independent. The cell's size wasn't tested. Relaxation volumes come from the coarse mesh, and were up to 12% off for five interstitials, and probably about 20% for copper's vacancy, though one doubtful test gave 50%.", "host": {"name": "Al", "structure": "face-centred cubic", "space_group": "Fm-3m (225)", "r²SCAN lattice constants, Å": [3.986, 3.986, 3.986], "r²SCAN bulk modulus, under a uniform stretch with no relaxation, GPa": 94, "supercell": "108 sites, about 12 Å or more from their images"}, "forms": {"as an interstitial": {"solution energy, eV": {"from S₂ gas": {"static": {"r²SCAN": 1.5, "r²SCAN+rVV10": 1.34, "PBEsol": 0.81, "RPBE": 1.36}, "with zero-point energies": {"r²SCAN": 1.54, "r²SCAN+rVV10": 1.38, "PBEsol": 0.85, "RPBE": 1.4}}, "from H₂S, leaving H₂": {"static": {"r²SCAN": 2.31, "r²SCAN+rVV10": 2.15, "PBEsol": 1.78, "RPBE": 2.13}, "with zero-point energies": {"r²SCAN": 2.24, "r²SCAN+rVV10": 2.08, "PBEsol": 1.71, "RPBE": 2.06}}}, "agreement": "r²SCAN, r²SCAN+rVV10, PBEsol and RPBE put the static solution energy from S₂ gas from 0.81 to 1.50 eV, a spread of 46% of r²SCAN's value.", "log₁₀ of the solubility in this form": {"under S₂": {"100 °C": {"r²SCAN": -25.4, "r²SCAN+rVV10": -23.2, "PBEsol": -16.2, "RPBE": -23.6}, "400 °C": {"r²SCAN": -16.2, "r²SCAN+rVV10": -15.0, "PBEsol": -11.1, "RPBE": -15.2}, "800 °C": {"r²SCAN": -11.8, "r²SCAN+rVV10": -11.1, "PBEsol": -8.6, "RPBE": -11.2}}, "under H₂S and H₂": {"100 °C": {"r²SCAN": -33.3, "r²SCAN+rVV10": -31.1, "PBEsol": -26.1, "RPBE": -30.9}, "400 °C": {"r²SCAN": -19.5, "r²SCAN+rVV10": -18.3, "PBEsol": -15.5, "RPBE": -18.2}, "800 °C": {"r²SCAN": -13.0, "r²SCAN+rVV10": -12.2, "PBEsol": -10.5, "RPBE": -12.2}}}, "r²SCAN's lowest form": {"form": "The guest lies 1.72 Å from the nearest site, which is one of Al.", "guest's nearest atoms' distances, Å": {"Al": [2.2, 2.2, 2.2, 2.2]}, "guest's Bader charge, e": -1.99, "guest's Bader volume, Å³": 21.5, "quanta of the guest's vibrations, meV": [42, 42, 42], "relaxation volume, Å³": 28.8, "strain energy of the fixed cell, eV": 0.14, "atoms around the guest (x y z from it, Å)": "Al -1.27 -1.27 1.27; Al 1.27 -1.27 -1.27; Al -1.27 1.27 -1.27; Al 1.27 1.27 1.27; Al -1.00 -3.02 -1.00; Al 1.00 -3.02 1.00; Al -3.02 -1.00 -1.00; Al -1.00 -1.00 -3.02; Al 1.00 -1.00 3.02; Al 3.02 -1.00 1.00; Al -3.02 1.00 1.00; Al -1.00 1.00 3.02; Al 1.00 1.00 -3.02; Al 3.02 1.00 -1.00; Al -1.00 3.02 1.00; Al 1.00 3.02 -1.00"}}, "at a vacancy": {"lone vacancy's formation energy, eV": {"r²SCAN": 0.78, "r²SCAN+rVV10": 0.83, "PBEsol": 0.73, "RPBE": 0.58}, "solution energy, with the making of the vacancy, eV": {"from S₂ gas": {"static": {"r²SCAN": 0.2, "r²SCAN+rVV10": 0.02, "PBEsol": -0.37, "RPBE": 0.26}, "with zero-point energies": {"r²SCAN": 0.21, "r²SCAN+rVV10": 0.03, "PBEsol": -0.36, "RPBE": 0.26}}, "from H₂S, leaving H₂": {"static": {"r²SCAN": 1.02, "r²SCAN+rVV10": 0.84, "PBEsol": 0.6, "RPBE": 1.03}, "with zero-point energies": {"r²SCAN": 0.91, "r²SCAN+rVV10": 0.73, "PBEsol": 0.49, "RPBE": 0.93}}}, "binding energy, eV": {"static": {"r²SCAN": 2.07, "r²SCAN+rVV10": 2.14, "PBEsol": 1.91, "RPBE": 1.68}, "with zero-point energies": {"r²SCAN": 2.11, "r²SCAN+rVV10": 2.18, "PBEsol": 1.94, "RPBE": 1.72}}, "agreement": "r²SCAN, r²SCAN+rVV10, PBEsol and RPBE put the static binding energy from 1.68 to 2.14 eV, a spread of 22% of r²SCAN's value.", "log₁₀ of the vacancies per host atom that would trap half of the guests": {"100 °C": {"r²SCAN": -29.8, "r²SCAN+rVV10": -30.7, "PBEsol": -27.5, "RPBE": -24.5}, "400 °C": {"r²SCAN": -17.2, "r²SCAN+rVV10": -17.8, "PBEsol": -16.0, "RPBE": -14.3}, "800 °C": {"r²SCAN": -11.4, "r²SCAN+rVV10": -11.8, "PBEsol": -10.7, "RPBE": -9.6}}, "log₁₀ of the solubility in this form, with vacancies in equilibrium": {"under S₂": {"100 °C": {"r²SCAN": -6.2, "r²SCAN+rVV10": -3.8, "PBEsol": 1.5, "RPBE": -6.9}, "400 °C": {"r²SCAN": -4.8, "r²SCAN+rVV10": -3.5, "PBEsol": -0.5, "RPBE": -5.2}, "800 °C": {"r²SCAN": -4.1, "r²SCAN+rVV10": -3.2, "PBEsol": -1.4, "RPBE": -4.4}}, "under H₂S and H₂": {"100 °C": {"r²SCAN": -14.1, "r²SCAN+rVV10": -11.6, "PBEsol": -8.4, "RPBE": -14.3}, "400 °C": {"r²SCAN": -8.2, "r²SCAN+rVV10": -6.8, "PBEsol": -5.0, "RPBE": -8.3}, "800 °C": {"r²SCAN": -5.3, "r²SCAN+rVV10": -4.4, "PBEsol": -3.3, "RPBE": -5.3}}}, "in r²SCAN": {"form": "The guest is on a site of Al, 0.67 Å from its centre.", "guest's nearest atoms' distances, Å": {"Al": [2.4, 2.4, 2.4, 2.94, 2.94, 2.94, 2.94, 2.94, 2.94]}, "guest's Bader charge, e": -1.77, "guest's Bader volume, Å³": 22.9, "quanta of the guest's vibrations, meV": [16, 16, 23], "relaxation volume, Å³": 3.6, "strain energy of the fixed cell, eV": 0.0, "atoms around the guest (x y z from it, Å)": "Al -1.67 0.44 1.67; Al 0.44 -1.67 1.67; Al -1.67 -1.67 -0.44; Al 2.41 0.40 1.62; Al -1.62 0.40 -2.41; Al 0.40 2.41 1.62; Al -1.62 2.41 -0.40; Al 0.40 -1.62 -2.41; Al 2.41 -1.62 -0.40; Al 2.37 0.38 -2.37; Al 0.38 2.37 -2.37; Al 2.37 2.37 -0.38"}}}, "run_times": ["a perfect crystal, relaxed in r²SCAN in VASP, 3 runs (1 atoms): 31 to 73 s each on 32 vCPUs (AMD EPYC, Intel Xeon).", "a perfect crystal, relaxed in PBEsol in VASP, 2 runs (1 atoms): 27 to 30 s each on 32 vCPUs (AMD EPYC).", "a perfect crystal, relaxed in RPBE in VASP, 2 runs (1 atoms): 27 s each on 32 vCPUs (AMD EPYC).", "a perfect crystal, relaxed in r²SCAN+rVV10 in VASP, 2 runs (1 atoms): 52 to 121 s each on 32 vCPUs (AMD EPYC, Intel Xeon).", "a reference gas, relaxed in r²SCAN in VASP, with its vibrations, 3 runs (2 to 3 atoms): 197 to 384 s each on 16 vCPUs (AMD EPYC).", "a reference gas, relaxed in PBEsol in VASP, with its vibrations, 3 runs (2 to 3 atoms): 159 to 232 s each on 16 vCPUs (AMD EPYC).", "a reference gas, relaxed in RPBE in VASP, with its vibrations, 3 runs (2 to 3 atoms): 90 to 222 s each on 16 vCPUs (AMD EPYC, Intel Xeon).", "a reference gas, relaxed in r²SCAN+rVV10 in VASP, with its vibrations, 3 runs (2 to 3 atoms): 550 to 1,131 s each on 16 vCPUs (AMD EPYC, Intel Xeon).", "single points in r²SCAN and r²SCAN+rVV10 in VASP, with Bader charges by critic2, and r²SCAN's levels on the fine mesh, 5 runs (107 to 109 atoms): 731 to 2,914 s each on 32 vCPUs (AMD EPYC).", "a PBEsol single point in VASP, on the coarse mesh, 5 runs (107 to 109 atoms): 158 to 219 s each on 16 vCPUs (AMD EPYC, Intel Xeon).", "a RPBE single point in VASP, on the coarse mesh, 5 runs (107 to 109 atoms): 152 to 209 s each on 16 vCPUs (AMD EPYC).", "a search for forms and paths with the learned potential PET-MAD-S 1.6, which only proposes structures (109 atoms): 631 s on 8 vCPUs (Intel Xeon).", "a search for forms and paths with the learned potential PET-OMat-S 1.0, which only proposes structures (109 atoms): 198 s on 8 vCPUs (Intel Xeon).", "the choice of the next runs, with any further paths from the learned potential PET-MAD-S 1.6, 6 runs: 2 to 29 s each on 4 vCPUs (AMD EPYC, Intel Xeon).", "a r²SCAN single point in VASP, to screen a proposed structure, 12 runs (108 to 109 atoms): 164 to 669 s each on 16 vCPUs (AMD EPYC, Intel Xeon).", "a r²SCAN relaxation in VASP, with the guest's force constants, 4 runs (108 to 109 atoms): 811 to 1,534 s each on 32 vCPUs (AMD EPYC, Intel Xeon).", "a r²SCAN search for a saddle in VASP, with the guest's force constants and a descent to its ends, 3 runs (109 atoms): 1,169 to 3,771 s each on 32 vCPUs (AMD EPYC, Intel Xeon).", "a r²SCAN search for a saddle in VASP, from an elastic band, with the guest's force constants and a descent to its ends (109 atoms): 5,671 s on 32 vCPUs (AMD EPYC).", "PBEsol single points in VASP, with and without spin, 3 runs (108 to 109 atoms): 386 to 466 s each on 16 vCPUs (AMD EPYC, Intel Xeon).", "a search for single sites' forms with the learned potential PET-MAD-S 1.6, which only proposes structures (107 atoms): 239 s on 4 vCPUs (AMD EPYC).", "a search for single sites' forms with the learned potential PET-OMat-S 1.0, which only proposes structures (107 atoms): 134 s on 4 vCPUs (AMD EPYC).", "a r²SCAN relaxation in VASP (107 atoms): 497 s on 32 vCPUs (Intel Xeon).", "a search for the guest's forms at a vacancy with the learned potential PET-MAD-S 1.6, which only proposes structures (108 atoms): 160 s on 8 vCPUs (Intel Xeon).", "a search for the guest's forms at a vacancy with the learned potential PET-OMat-S 1.0, which only proposes structures (108 atoms): 172 s on 8 vCPUs (AMD EPYC)."]}